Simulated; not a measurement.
{"property": "how strain changes a point defect's energies", "host": "α-Al2O3", "formula": "Al2O3", "defect": "vanadium on a site of Al", "symbol": "V_Al", "method": "Plane-wave PAW DFT, in a supercell of 190 sites with one k-point away from Γ, Gaussian smearing of 0.01 eV and no symmetry, at 0 K and without vibrations, dispersion or spin–orbit coupling. Each charge starts from its own lowest site, structure and spin, which a search of many sites, rebonded shapes and random moves had found in r²SCAN and HSE06, without strain. HSE06 relaxed the atoms to 0.005 eV/Å without strain, and to 0.01 at each strain of the series. DD-r²SCAN and r²SCAN each moved the atoms again, without strain. Each method has its own lattice and elastic constants, and its cutoff's middle is 510 eV in HSE06, 570 eV in DD-r²SCAN and 570 eV in r²SCAN. DD-r²SCAN is a dielectric-dependent global hybrid on r²SCAN, whose 32.2% of exact exchange is the inverse of r²SCAN's optical permittivity. G₀W₀ gives only the slope of the host's gap, on r²SCAN's orbitals and lattice and among 4×4×4 k-points. Each relaxed cell was searched for lower electronic states, with an open shell's net spin held. A strained one starts from the unstrained structure and magnetic order, so another form may come lower under strain. Dipoles come from the stress less the perfect supercell's, averaged over the defect's own symmetry. Charged formation energies have Kumagai and Oba's correction, with r²SCAN's static permittivity and its slope in the strain. Their dipoles take the band edge's own slope, in place of the program's estimated offset.", "known_error": "Against measurements, and as a share of their mean size, HSE06 missed the volumes of 12 dopants in Si, Ge, GaAs and diamond by 20% on average, the pressure shifts of 16 levels in Si, Ge, GaAs and InP by 19%, and the traceless dipoles of 6 defects in Si and diamond by 26%, with every clear sign right. Most of those levels' shifts are largely the band's own. No other host was checked, and so no oxide or nitride.", "definitions": "Strain and stress are positive in tension. The conventional cell's a lies along x and its b in the plane of x and y, and tensors are listed as xx, yy, zz, yz, xz and xy. The elastic dipole is minus the formation energy's slope in the strain, with the atoms' chemical potentials fixed. The relaxation volume is that energy's slope in the pressure, where 1 Å³ is 6.24 meV/GPa. It's the crystal's change of volume at a fixed number of sites. An atom's listed neighbours are only its nearest, and may leave out bonds that are over about a tenth longer. A charged defect's values depend on where its electrons go, and have the Fermi level tied to the valence band's top unless they name the conduction band. Where a strain splits either edge, dipoles and slopes take its mean, while the series takes the highest valence state and the lowest conduction one. Under biaxial strain the crystal is a film on the named plane with a free face, and under uniaxial stress a bar along the named direction with free sides, both by linear elasticity. Slopes are for the printed orientation under each equivalent plane or direction. The series takes at each sign the one that lowers the energy most, as if the defect could turn. Each charge is oriented and turned by itself, so the difference of two charges' printed slopes needn't be a level's. The values hold only for the printed form and its copies under the host's symmetry. Any form on an unlike site or along an unlike bond wasn't strained, though it can lie close in energy and have slopes of the other sign.", "notes": ["By the search it can also take the charge +2, at which it wasn't strained.", "All the methods share a supercell and k-point that needn't have the host's symmetry. Where an unpaired electron has nearly equal orbitals to choose from, that can pick one or turn the dipole."], "host_crystal": {"space_group": "R-3c", "a_b_c_Å": {"HSE06": [4.753, 4.753, 12.98], "DD-r²SCAN": [4.719, 4.719, 12.89], "r²SCAN": [4.759, 4.759, 12.996]}, "volume_per_atom_Å3": {"HSE06": 8.46, "DD-r²SCAN": 8.29, "r²SCAN": 8.5}, "bulk_modulus_GPa": {"HSE06": 258, "DD-r²SCAN": 277, "r²SCAN": 255}, "elastic_constants_in_HSE06_GPa": {"C11": 500, "C12": 166, "C13": 121, "C14": 21, "C24": -21, "C33": 503, "C44": 150, "C56": 21, "C66": 167}, "band_gap_eV": {"HSE06": 8.17, "DD-r²SCAN": 10.51, "r²SCAN": 7.15}, "gap_under_pressure_meV_per_GPa": {"HSE06": 51.3, "DD-r²SCAN": 50.2, "r²SCAN": 49.6, "G₀W₀": 56.8}, "dipole_to_add_per_unit_charge_for_the_conduction_band_in_HSE06_eV": [17.6, 17.6, 5.3, 0.0, 0.0, 0.0]}, "states": [{"charge": 1, "net_spin_μB": 1, "structure_in_HSE06": {"point_group_within_0.04_Å": "1", "in_words": "One V has 6 O at 1.79 to 1.99 Å, and lies on a site of Al, which in the perfect crystal has 6 neighbours at a mean 1.91 Å. The largest moments, in μB, are 0.91 on V.", "nearest_atoms_Å": ["V 0.00 0.00 0.00", "O -0.87 1.32 -0.84", "O 1.68 0.05 -0.83", "O -0.73 -1.53 -0.85", "O 0.76 1.22 1.34", "O 0.71 -1.30 1.33", "O -1.47 -0.02 1.35"]}, "Bader_charges_and_volumes_in_HSE06": "V +2.29 e and 6.5 Å³; the perfect host's Al +2.59 e and 3.1 Å³; the perfect host's O -1.72 e and 12.0 Å³", "elastic_dipole_eV": {"HSE06": [3.0, 0.8, 10.2, 0.0, -0.6, 0.9], "DD-r²SCAN": [3.4, 1.1, 10.7, 0.1, -0.6, 0.9], "r²SCAN": [3.4, 1.2, 10.7, 0.0, -0.6, 1.0]}, "relaxation_volume_Å3": {"HSE06": 3.0, "DD-r²SCAN": 3.0, "r²SCAN": 3.3}, "relaxation_volume_with_the_Fermi_level_at_the_conduction_band_Å3": {"HSE06": 11.2, "DD-r²SCAN": 11.1, "r²SCAN": 11.3}, "slopes_of_the_formation_energy": {"meV_per_%_of_biaxial_strain": {"(0 0 1)": {"HSE06": 11, "DD-r²SCAN": 6, "r²SCAN": 5}}, "meV_per_%_of_strain_under_uniaxial_stress": {"[1 0 0]": {"HSE06": -11, "DD-r²SCAN": -12, "r²SCAN": -13}, "[0 1 0]": {"HSE06": 22, "DD-r²SCAN": 21, "r²SCAN": 21}, "[1 1 0]": {"HSE06": 0, "DD-r²SCAN": -2, "r²SCAN": -3}}}}, {"charge": 0, "net_spin_μB": 2, "structure_in_HSE06": {"point_group_within_0.04_Å": "3", "in_words": "One V has 6 O at 1.94 to 2.03 Å and 4 Al at 2.69 to 2.81 Å, and lies on a site of Al, which in the perfect crystal has 6 neighbours at a mean 1.91 Å. The largest moments, in μB, are 1.76 on V.", "nearest_atoms_Å": ["V 0.00 0.00 0.00", "O 1.74 0.11 -0.86", "O -0.77 -1.56 -0.86", "O -0.97 1.45 -0.86", "O -1.49 0.02 1.38", "O 0.76 1.28 1.38", "O 0.73 -1.30 1.38", "Al 0.00 0.00 2.69", "Al 0.00 -2.77 0.49", "Al 2.40 1.38 0.49", "Al -2.39 1.38 0.49"]}, "Bader_charges_and_volumes_in_HSE06": "V +1.98 e and 7.4 Å³", "elastic_dipole_eV": {"HSE06": [7.3, 7.3, 6.4, 0.0, 0.0, 0.0], "DD-r²SCAN": [8.3, 8.3, 7.1, 0.0, 0.0, 0.0], "r²SCAN": [7.4, 7.4, 6.3, 0.0, 0.0, 0.0]}, "relaxation_volume_Å3": {"HSE06": 4.4, "DD-r²SCAN": 4.5, "r²SCAN": 4.4}, "slopes_of_the_formation_energy": {"meV_per_%_of_biaxial_strain": {"(0 0 1)": {"HSE06": -115, "DD-r²SCAN": -131, "r²SCAN": -118}}, "meV_per_%_of_strain_under_uniaxial_stress": {"[1 0 0], [0 1 0], [1 1 0]": {"HSE06": -40, "DD-r²SCAN": -46, "r²SCAN": -42}}}}, {"charge": -1, "net_spin_μB": 3, "structure_in_HSE06": {"point_group_within_0.04_Å": "3", "in_words": "One V has 6 O at 2.02 to 2.08 Å and 4 Al at 2.62 to 2.77 Å, and lies on a site of Al, which in the perfect crystal has 6 neighbours at a mean 1.91 Å. The largest moments, in μB, are 2.54 on V.", "nearest_atoms_Å": ["V 0.00 0.00 0.00", "O -0.79 1.64 0.89", "O 1.81 -0.13 0.89", "O -1.02 -1.50 0.89", "O 0.79 -1.31 -1.41", "O -1.53 -0.02 -1.41", "O 0.74 1.33 -1.41", "Al 0.00 0.00 -2.62", "Al -0.01 2.73 -0.48", "Al 2.37 -1.36 -0.48", "Al -2.36 -1.37 -0.48"]}, "Bader_charges_and_volumes_in_HSE06": "V +1.49 e and 8.8 Å³", "elastic_dipole_eV": {"HSE06": [15.1, 15.1, 5.4, 0.0, 0.0, 0.0], "DD-r²SCAN": [16.4, 16.4, 6.3, 0.0, 0.0, 0.0], "r²SCAN": [14.9, 14.9, 5.0, 0.0, 0.0, 0.0]}, "relaxation_volume_Å3": {"HSE06": 7.2, "DD-r²SCAN": 7.4, "r²SCAN": 7.1}, "relaxation_volume_with_the_Fermi_level_at_the_conduction_band_Å3": {"HSE06": -1.0, "DD-r²SCAN": -0.6, "r²SCAN": -0.8}, "slopes_of_the_formation_energy": {"meV_per_%_of_biaxial_strain": {"(0 0 1)": {"HSE06": -275, "DD-r²SCAN": -298, "r²SCAN": -274}}, "meV_per_%_of_strain_under_uniaxial_stress": {"[1 0 0], [0 1 0], [1 1 0]": {"HSE06": -96, "DD-r²SCAN": -105, "r²SCAN": -97}}}}], "levels": [{"transition": "(+1/0)", "above_the_valence_band_eV": {"HSE06": 2.69, "DD-r²SCAN": 3.31, "r²SCAN": 2.24}, "growth_of_its_distance_from_the_valence_band_meV_per_GPa": {"HSE06": 8, "DD-r²SCAN": 9, "r²SCAN": 7}, "growth_of_its_distance_from_the_conduction_band_meV_per_GPa": {"HSE06": 43, "DD-r²SCAN": 41, "r²SCAN": 43}}, {"transition": "(0/-1)", "above_the_valence_band_eV": {"HSE06": 5.11, "DD-r²SCAN": 6.03, "r²SCAN": 4.36}, "growth_of_its_distance_from_the_valence_band_meV_per_GPa": {"HSE06": 18, "DD-r²SCAN": 18, "r²SCAN": 17}, "growth_of_its_distance_from_the_conduction_band_meV_per_GPa": {"HSE06": 33, "DD-r²SCAN": 32, "r²SCAN": 33}}], "agreement_of_the_methods": "Each of the defect's volumes and slopes has 3 methods. Of the 16 that aren't close to zero, they agree on every sign, and their range is a median 8% of the largest size. They agree on the order of the charges' volumes.", "series_in_HSE06": {"hydrostatic_pressure": {"volume_change_%": [-1.5, 0.0, 1.5], "pressure_GPa": [3.99, 0.0, -3.74], "band_gap_eV": [8.369, 8.17, 7.973], "charge_+1": {"change_in_formation_energy_meV": [75, 0, -72], "the_same_at_the_conduction_band_meV": [274, 0, -269], "mean_distance_from_V_to_its_6_nearest_O_Å": [1.91, 1.918, 1.925]}, "charge_0": {"change_in_formation_energy_meV": [107, 0, -103], "mean_distance_from_V_to_its_6_nearest_O_Å": [1.974, 1.983, 1.992]}, "charge_-1": {"change_in_formation_energy_meV": [176, 0, -173], "mean_distance_from_V_to_its_6_nearest_O_Å": [2.041, 2.051, 2.062]}, "(+1/0)_above_the_valence_band_eV": [2.72, 2.688, 2.657], "(0/-1)_above_the_valence_band_eV": [5.176, 5.108, 5.038]}, "biaxial_strain_on_(0 0 1)": {"strain_%": [-2.0, -1.0, 0.0, 1.0, 2.0], "stress_GPa": [-13.01, -6.29, 0.0, 5.88, 11.37], "volume_change_per_unit_strain": 1.52, "band_gap_eV": [8.594, 8.408, 8.17, 7.843, 7.519], "rise_of_the_valence_top_beyond_its_mean_slope_meV": [222, 88, 0, -2, -6], "charge_+1": {"change_in_formation_energy_meV": [202, 77, 0, 10, 17], "the_same_at_the_conduction_band_meV": [626, 315, 0, -317, -634], "mean_distance_from_V_to_its_6_nearest_O_Å": [1.902, 1.91, 1.918, 1.926, 1.934]}, "charge_0": {"change_in_formation_energy_meV": [232, 116, 0, -115, -228], "mean_distance_from_V_to_its_6_nearest_O_Å": [1.964, 1.973, 1.983, 1.993, 2.004]}, "charge_-1": {"change_in_formation_energy_meV": [319, 186, 0, -276, -550], "mean_distance_from_V_to_its_6_nearest_O_Å": [2.028, 2.039, 2.051, 2.063, 2.075]}, "(+1/0)_above_the_valence_band_eV": [2.718, 2.727, 2.688, 2.564, 2.444], "(0/-1)_above_the_valence_band_eV": [5.195, 5.178, 5.108, 4.947, 4.785]}, "uniaxial_stress_along_[1 0 0]_unless_another_is_named": {"strain_%": [-1.0, 0.0, 1.0], "stress_GPa": [-4.3, 0.0, 4.23], "volume_change_per_unit_strain": 0.53, "band_gap_eV": [8.242, 8.17, 8.053], "rise_of_the_valence_top_beyond_its_mean_slope_meV": [40, 0, 0], "charge_+1": {"direction": ["[0 1 0]", null, "[1 0 0]"], "change_in_formation_energy_meV": [18, 0, -12], "the_same_at_the_conduction_band_meV": [90, 0, -129], "mean_distance_from_V_to_its_6_nearest_O_Å": [1.915, 1.918, 1.921]}, "charge_0": {"change_in_formation_energy_meV": [40, 0, -41], "mean_distance_from_V_to_its_6_nearest_O_Å": [1.98, 1.983, 1.987]}, "charge_-1": {"change_in_formation_energy_meV": [55, 0, -98], "mean_distance_from_V_to_its_6_nearest_O_Å": [2.047, 2.051, 2.056]}, "(+1/0)_above_the_valence_band_eV": [2.71, 2.688, 2.659], "(0/-1)_above_the_valence_band_eV": [5.123, 5.108, 5.051]}}, "run_times": ["HSE06 relaxation and search for lower states of the perfect supercell, in the DFT code (190 atoms): 35 s on one H200.", "HSE06 relaxation and search for lower states, in the DFT code, 3 runs (190 atoms): 41 to 52 s each on one H100.", "HSE06 relaxations and searches for lower states under strain of the perfect supercell, in the DFT code (190 atoms): 43 s on one H100.", "HSE06 relaxations and searches for lower states under strain of the perfect supercell, in the DFT code, 3 runs (190 atoms): 38 to 74 s each on one H200.", "HSE06 relaxations and searches for lower states under strain, in the DFT code, 3 runs (190 atoms): 180 to 357 s each on one H100.", "DD-r²SCAN relaxation and search for lower states of the perfect supercell, in the DFT code (190 atoms): 36 s on one H200.", "DD-r²SCAN relaxation and search for lower states, in the DFT code, 3 runs (190 atoms): 39 to 75 s each on one H100.", "r²SCAN relaxation and search for lower states of the perfect supercell, in the DFT code (190 atoms): 118 s on 8 vCPUs (AMD EPYC).", "r²SCAN relaxation and search for lower states, in the DFT code, 3 runs (190 atoms): 256 to 635 s each on 8 vCPUs (AMD EPYC)."]}